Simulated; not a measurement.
{"formula": "SrCa4Co2N4", "space_group": "P4/ncc", "property": "altermagnetism and spin splitting", "method": {"name": "r²SCAN", "program": "dft", "known_error": "Its classing of a given order agreed with a second analysis for all 137 antiferromagnets in our tests, so it is as sure as the calculated order and structure."}, "notes": ["The remaining notes are on the crystal's structure and ground state.", "r²SCAN can choose the wrong magnetic order, or give one to a crystal that really has none."], "caution": "Some of these results are doubtful; see the notes after them.", "structure": {"origin_choice": 2, "cell": {"a": 8.17, "c": 12.077}, "sites": [["Sr", "4c", 0.25, 0.25, 0.1539], ["Ca", "16g", 0.0804, 0.6314, 0.0946], ["Co", "8f", 0.0919, 0.9081, 0.25], ["N", "16g", 0.0582, 0.6334, 0.8938]], "relaxed_in": "r²SCAN", "starting_structure": "a guess, made by putting other elements into another crystal's structure, and relaxing or resizing it with learned potentials"}, "values": {"is_altermagnet": false, "largest_spin_moment_within_a_sphere_μB": 1.59, "best_other_order_less_best_altermagnet_meV_per_magnetic_atom": -0.1}, "ground_state": {"method": "r²SCAN", "program": "dft", "energy_above_hull_meV_per_atom": 0, "magnetic_order": "antiferromagnetic"}, "notes_on_the_results": {"notes": ["In the calculated order, spins are parallel out to 3.65 Å, and opposed in all of the Co–Co pairs at 4.35 Å and in none at 6.16 Å. The real crystal's pattern can be another.", "It isn't an altermagnet, since an inversion takes one spin's atoms to the other's, which makes the two spins' bands the same at every k-point. Of the orders that were searched, the best altermagnet lies within 1 meV per Co of it, which is too close to rank. That compares the best order of each sort on the structure and k-points of the search's rougher runs, and so leaves out what each gains by relaxing.", "The remaining notes are on the crystal's structure and ground state.", "Without a U, the gap in r²SCAN of a compound with moments on an open d shell can be several times too narrow."]}}